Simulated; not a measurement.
{"formula": "La4FeOS6", "space_group": "Cm", "property": "orbital make-up of the electronic states", "method": {"name": "r²SCAN, with Löwdin's projections of the states", "program": "our DFT code", "known_error": "In our tests on 61 crystals, our DFT code and VASP agreed within 0.05 eV on a centre and 1 point on a share nine times in ten, but another choice of orbitals often changes a share by 10 to 60% of itself, and typically moves a centre by 0.1 eV, or by 0.3 for an early metal's d and 0.7 for a metal's p."}, "notes": ["Our DFT code projects the states on free atoms' orbitals, made orthogonal by Löwdin's method, and our own script averages over energy, so counts and shares are approximate.", "A shell's centre is the mean energy of the middle 80% of its filled states, over all its element's atoms, and its marks are the means around their 10% and 90% points. Its count includes its share of the bonds, so a formally empty shell has one too.", "What a shell has below the lowest energy that is counted, as in the 2s bands of N, O and F, is left out, so its count can be short.", "Energies are from the valence-band top, and states are counted down to −12 eV. A shell may have gaps between its marks, so its centre is a mean and needn't be a level. Weight in a distant band can pull a mark far out, and the centre too.", "The shares of the highest filled and the lowest empty state are means over any states that are degenerate with them. Those within 0.3 eV can differ, since a flatter band nearby can outweigh that state.", "The rest of the states lies in shells that aren't named, such as most elements' outer s, or in no orbital, as between the atoms. Most metals' empty p shells aren't projected on, so their neighbours' counts and shares take in part of that weight.", "The d shell of La is wide enough to take in part of the neighbours' states, so its weight in the filled states can be too high.", "The f shell of La is empty in the free atom, so its count is mixed in from other states, and its weight in the filled states depends much on the projection.", "r²SCAN puts the empty f levels of La too low, so their share of the lowest empty states can be too high.", "The remaining notes are on the crystal's structure and ground state.", "r²SCAN can choose the wrong magnetic order, or give one to a crystal that really has none."], "caution": "The crystal's structure or ground state is in some doubt; see the notes after the results.", "values": {"filled_shells": {"La 5d": {"electrons_per_atom": 1.5, "centre_eV": -3.33, "lower_mark_eV": -7.3, "upper_mark_eV": -1.7}, "La 4f": {"electrons_per_atom": 0.2, "centre_eV": -2.41, "lower_mark_eV": -4.3, "upper_mark_eV": -1.2}, "Fe 3d": {"electrons_per_atom": 6.4, "centre_eV": -3.53, "lower_mark_eV": -5.1, "upper_mark_eV": -1.1}, "O 2p": {"electrons_per_atom": 4.7, "centre_eV": -4.04, "lower_mark_eV": -4.6, "upper_mark_eV": -2.6}, "S 3p": {"electrons_per_atom": 4.7, "centre_eV": -2.68, "lower_mark_eV": -4.4, "upper_mark_eV": -1.4}}, "shares_within_0.3_eV_of_the_valence_band_top_percent": {"Fe 3d": 60, "S 3p": 26, "La 5d": 7, "La 4f": 3, "the rest": 4}, "shares_within_0.3_eV_of_the_conduction_band_bottom_percent": {"Fe 3d": 64, "S 3p": 19, "La 5d": 8, "La 4f": 4, "the rest": 4}, "shares_of_the_highest_filled_state_percent": {"Fe 3d": 56, "S 3p": 29, "La 5d": 7, "La 4f": 3, "the rest": 4}, "shares_of_the_lowest_empty_state_percent": {"Fe 3d": 64, "S 3p": 17, "La 5d": 9, "La 4f": 4, "the rest": 5}}, "structure": {"cell": {"a": 16.492, "b": 9.458, "c": 7.016, "beta": 90.97}, "sites": [["La", "2a", 0, 0, 0], ["La", "2a", 0.1359, 0, 0.4695], ["La", "2a", 0.4616, 0, 0.9712], ["La", "2a", 0.6015, 0, 0.508], ["La", "4b", 0.2023, 0.2023, 0.0076], ["La", "4b", 0.3981, 0.2065, 0.5015], ["Fe", "2a", 0.794, 0, 0.2686], ["Fe", "2a", 0.799, 0, 0.9167], ["O", "2a", 0.1337, 0, 0.1265], ["O", "2a", 0.466, 0, 0.6257], ["S", "2a", 0.2701, 0, 0.7287], ["S", "2a", 0.329, 0, 0.2287], ["S", "2a", 0.6667, 0, 0.9134], ["S", "2a", 0.9238, 0, 0.3778], ["S", "4b", 0.0322, 0.298, 0.2272], ["S", "4b", 0.0666, 0.2015, 0.7233], ["S", "4b", 0.2332, 0.3055, 0.3955], ["S", "4b", 0.3675, 0.3001, 0.896]], "relaxed_in": "r²SCAN", "starting_structure": "a guess, made by putting other elements into another crystal's structure, and relaxing or resizing it with learned potentials"}, "ground_state": {"method": "r²SCAN", "program": "our DFT code", "energy_above_hull_meV_per_atom": 26, "magnetic_order": "antiferromagnetic"}, "notes_on_the_results": {"notes": ["The remaining notes are on the crystal's structure and ground state.", "The crystal's relaxation began in space group P3m1 with 24 atoms in the primitive cell, and didn't keep that symmetry.", "Without a U, the gap in r²SCAN of a compound with moments on an open d shell can be several times too narrow."]}, "run_times": {"this_property": ["Our DFT code, r²SCAN single point with density of states (48 atoms, 4×4×4 k-mesh, 7×7×7 k-mesh for the density of states, spin-polarised): 24 min on 16 vCPUs (AMD EPYC)."]}}